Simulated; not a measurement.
{"formula": "LuBiO4", "space_group": "P2_1/c", "property": "Bader charges", "method": {"name": "r²SCAN, with Bader's analysis of the density", "program": "our DFT code", "known_error": "In our tests on over 100 crystals, our DFT code's and VASP's mean charges of an element differed by 0.01 e in the median, and by about 0.3 e at most, in perchlorates, where our DFT code's match a calculation with all the electrons."}, "notes": ["Sites are numbered by element in the order of the structure's list, and are given only where an element's atoms differ by 0.05 e or more.", "A Bader charge is not an oxidation state: in a salt it's usually smaller, and in an alloy it also counts how the atoms share the space.", "Our own script averages the atoms' charges, and gives any maximum of the density on a bond between two like atoms of a non-metal or metalloid to those atoms.", "The values leave out spin–orbit coupling.", "The remaining notes are on the crystal's structure and ground state.", "The gap in r²SCAN is typically 20 to 30% too narrow, by our tests."], "values": {"mean_charges_e": {"Lu": 2.26, "Bi": 2.63, "O": -1.22}, "charges_of_unlike_sites_e": {"O1": -1.3, "O2": -1.26, "O3": -1.19, "O4": -1.14}, "mean_basin_volumes_Å3": {"Lu": 11.9, "Bi": 12.7, "O": 13.5}}, "structure": {"cell": {"a": 7.676, "b": 5.371, "c": 7.655, "beta": 96.28}, "sites": [["Lu", "4e", 0.1364, 0.2327, 0.3794], ["Bi", "4e", 0.338, 0.7309, 0.1768], ["O", "4e", 0.1036, 0.5154, 0.1702], ["O", "4e", 0.1672, 0.0179, 0.108], ["O", "4e", 0.3272, 0.5855, 0.9235], ["O", "4e", 0.4165, 0.0971, 0.8222]], "relaxed_in": "r²SCAN", "starting_structure": "a guess, made by putting other elements into another crystal's structure, and relaxing or resizing it with learned potentials"}, "ground_state": {"method": "r²SCAN", "program": "our DFT code", "energy_above_hull_meV_per_atom": 0, "magnetic_order": "none"}, "run_times": {"this_property": ["Our DFT code, r²SCAN single point with Bader charges (24 atoms, 120 k-points): 17 s on 16 vCPUs (AMD EPYC)."]}}